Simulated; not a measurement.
{"formula": "Sr3LaRhO6", "space_group": "R-3c", "property": "effective masses", "method": {"name": "r²SCAN without spin–orbit coupling or phonons, as the bare bands' conductivity masses, averaged over each edge's carriers at 300 K", "program": "The DFT code and BoltzTraP2 26.3.1"}, "notes": ["A carrier's mass is the harmonic mean over directions.", "The distance to the next band is the least at one k-point, among the states within 0.1 eV of the edge.", "Coordinates of k are in the reciprocal axes of the conventional cell.", "The remaining notes are on the crystal's structure and ground state.", "In our tests on compounds of Rh, Ir, Pd, Pt or Au with oxygen or a halogen, the gap in r²SCAN was typically 30 to 50% narrower than HSE06's, which may itself be too wide."], "caution": "Some of these results are doubtful; see the notes after them.", "structure": {"cell": {"a": 9.831, "c": 11.695}, "sites": [["Sr", "18e", 0.3714, 0, 0.25], ["La", "6a", 0, 0, 0.25], ["Rh", "6b", 0, 0, 0], ["O", "36f", 0.0263, 0.1853, 0.395]], "relaxed_in": "r²SCAN", "starting_structure": "a guess, made by putting other elements into another crystal's structure, and relaxing or resizing it with learned potentials"}, "values": {"electron_mass_mₑ": 4.0, "electron_masses_by_direction_mₑ": {"in the ab plane": 4.9, "along c": 3.0}, "electron_density_of_states_mass_mₑ": 12, "effective_density_of_conduction_states_at_300_K_per_cm3": 1e+21, "conduction_bottom_at": "near k = (0.48, 0.05, 0.25)", "distance_to_the_next_conduction_band_eV": 0.0, "hole_mass_mₑ": 3.6, "hole_masses_by_direction_mₑ": {"in the ab plane": 4.4, "along c": 2.6}, "hole_density_of_states_mass_mₑ": 7.0, "effective_density_of_valence_states_at_300_K_per_cm3": 4.6e+20, "valence_top_at": "zone-boundary point k = (0.5, 0.5, 0)", "distance_to_the_next_valence_band_eV": 0.03}, "ground_state": {"method": "r²SCAN", "program": "dft", "energy_above_hull_meV_per_atom": 0, "magnetic_order": "none"}, "notes_on_the_results": {"notes": ["HSE06 puts the conduction bottom near k = (0.25, 0.25, 0), so the electrons' masses may differ from these."], "on_the_method": {"known_error": "We have no test on bands as narrow as its electrons' and holes', whose masses depend strongly on the functional, and whose real carriers often hop as small polarons."}}, "run_times": {"this_property": ["r²SCAN single point with band energies, 5 runs (22 atoms, 32 k-points): from 9 s (bands at 28 k-points) to 35 s (bands at 320 k-points) on 16 vCPUs (AMD EPYC), summing to 2.1 min.", "r²SCAN single point with band energies, 2 runs (22 atoms, 32 k-points): 11 s (bands at 1 k-point) and 13 s (bands at 5 k-points) on 4 vCPUs (AMD EPYC).", "BoltzTraP2, band interpolation and Boltzmann transport (22 atoms, 9 bands, 433 irreducible k-points): 18 s on 4 vCPUs (AMD EPYC).", "Together these used 37 vCPU-minutes."]}}